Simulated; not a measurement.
{"property": "segregation of a dopant, solute or vacancy to a planar fault", "host": "Rh", "host_structure": "fcc", "fault": "top of the slip by 1/6[1 1 -2] on (1 1 1)", "guest": "Sn on a site of Rh", "series": ["Guests on sites of Rh at the top of the slip by 1/6[1 1 -2] on (1 1 1) in fcc Rh"], "definition": "A segregation energy is that of the cell with the guest at a site, less that with it at the reference, 9.9 Å from the fault's middle. A negative one means that the fault binds the guest. The crystal has slipped by 0.56 of the vector, where its energy is highest, so a negative one lowers the barrier to slip.", "method": "r²SCAN, with plane waves and PAW, in a fixed periodic cell of 120 sites, in which the faults lie 22 Å apart and the guest 9.3 Å from its images. The learned potential PET-MAD, which knows no charge, relaxed 15 starts, with the guest or its neighbours pushed off each site. r²SCAN relaxed every atom, from each ideal site, keeping each start's symmetry, with each atomic plane's centre held sideways. The plane waves faded out smoothly about a cutoff of 450 eV, with Gaussian smearing of 0.2 eV, and energies are taken to zero width. It was relaxed on 4×4×1 k-points, and its energy is on 7×7×2. The DFT code's search for lower electronic states ran on each final structure, on the coarser mesh, and included magnetic ones. PBEsol and RPBE repeated the main sites as single points on r²SCAN's structures, at 360 and 360 eV. The structures were scaled by 0.995 for PBEsol and 1.014 for RPBE, which brings the pure host to that functional's own volume. There is no spin–orbit coupling, and no vibration or temperature. Neighbours are listed out to 3.28 Å, or to 1.22 times the nearest one's distance if that is more.", "known_errors": "These segregation energies haven't been checked against measurements. Wider or longer cells, or denser k-meshes, moved the energies of ten substitutional solutes in nonmagnetic elemental metals by 0.005 eV (5%) on average, and at most by 0.02. Larger cells weren't tried in compounds. A search with three times the starts and no symmetry changed one of 13 cases drawn at random, none of them an interstitial, by over 0.01 eV. That was Ni in TiN, by 0.06, which can leave its site in several directions. A metal's expansion is an estimate, corrected by the finer mesh's stress and a guessed stiffness, and can differ by 0.05 Å from its relaxed structure's.", "segregation_energy_on_the_site_nearest_the_fault's_middle_eV": {"r2SCAN": -0.17, "PBEsol": -0.194, "RPBE": -0.164}, "agreement": "The methods agree on the sign. They span 0.03, or 17% of their mean size.", "sites": [{"height_ang": -1.14, "segregation_energy_eV": {"r2SCAN": -0.17, "PBEsol": -0.194, "RPBE": -0.164}, "r2SCAN": {"without_the_guest": {"neighbours_ang": "2 Rh at 2.649, 3 Rh at 2.680, 6 Rh at 2.688, 1 Rh at 3.193", "bader_charge_e": -0.01}, "neighbours_ang": "2 Rh at 2.678, 4 Rh at 2.723, 2 Rh at 2.731, 2 Rh at 2.746, 1 Rh at 2.763, 1 Rh at 3.171", "move_off_the_site_ang": 0.04, "bader_charge_e": 0.88, "segregation_on_the_coarser_mesh_eV": -0.171}}, {"height_ang": -3.32, "segregation_energy_eV": {"r2SCAN": -0.059, "PBEsol": -0.049, "RPBE": -0.046}, "r2SCAN": {"without_the_guest": {"neighbours_ang": "3 Rh at 2.680, 9 Rh at 2.687", "bader_charge_e": 0.01}, "neighbours_ang": "5 Rh at 2.720, 3 Rh at 2.725, 1 Rh at 2.732, 2 Rh at 2.745, 1 Rh at 2.752", "move_off_the_site_ang": 0.02, "bader_charge_e": 0.92, "segregation_on_the_coarser_mesh_eV": -0.075}}, {"height_ang": -5.52, "segregation_energy_eV": {"r2SCAN": 0.037}, "r2SCAN": {"without_the_guest": {"neighbours_ang": "12 Rh at 2.687", "bader_charge_e": 0.0}, "neighbours_ang": "4 Rh at 2.721, 2 Rh at 2.726, 6 Rh at 2.736", "move_off_the_site_ang": 0.0, "bader_charge_e": 0.9, "segregation_on_the_coarser_mesh_eV": 0.031}}, {"height_ang": -7.71, "segregation_energy_eV": {"r2SCAN": 0.019}, "r2SCAN": {"without_the_guest": {"neighbours_ang": "12 Rh at 2.688", "bader_charge_e": 0.0}, "neighbours_ang": "6 Rh at 2.724, 5 Rh at 2.736, 1 Rh at 2.740", "move_off_the_site_ang": 0.0, "bader_charge_e": 0.9, "segregation_on_the_coarser_mesh_eV": 0.016}}, {"height_ang": -9.91, "role": "the reference", "stands_at_eV": 0.0, "r2SCAN": {"without_the_guest": {"neighbours_ang": "12 Rh at 2.688", "bader_charge_e": 0.0}, "neighbours_ang": "6 Rh at 2.723, 6 Rh at 2.737", "move_off_the_site_ang": 0.0, "bader_charge_e": 0.9}}], "change_in_the_fault's_energy_for_each_percent_of_those_sites_mJ_per_m2": {"about": "It's an estimate for dilute guests spread at random, with no segregation. One part sums the energies on the 6 atomic planes of Rh nearest the fault, and is uncertain by about 2.9, from the reference alone. The other is from the fault's own stress, as each per cent changes the lattice by +0.13%, taken as alike along all axes.", "r2SCAN": -10.2, "its_parts": {"from_the_sites": -9.8, "from_the_lattice": -0.4}}, "relaxation_volume_at_the_reference_from_the_cell's_pressure_r2SCAN_ang3": 5.4, "clean_fault_r2SCAN": {"energy_mJ_per_m2": 496, "expansion_along_the_normal_ang": 0.06, "volume_for_each_site_ang3": 13.77}, "perfect_crystal_r2SCAN": {"space_group": "Fm-3m (225)", "unstrained_cell_to_which_the_indices_refer": {"a_ang": 3.801, "b_ang": 3.801, "c_ang": 3.801, "alpha": 90.0, "beta": 90.0, "gamma": 90.0}, "bulk_modulus_at_fixed_shape_and_sites_GPa": 281}, "structures_r2SCAN": {"about": "The atoms are those nearest the guest, in Å from it, with z along the fault's normal.", "cell_ang": [[8.063, -4.655, 0.0], [0.0, 9.311, 0.0], [-0.591, 1.21, 22.007]], "at_a_height_of_-1.14_ang": ["Sn 0.000 0.000 0.000", "Rh -0.604 1.243 2.292", "Rh 0.775 -1.145 2.295", "Rh -1.356 -2.360 -0.041", "Rh -2.721 0.007 -0.043", "Rh 2.722 0.006 -0.033", "Rh 1.366 2.356 -0.034", "Rh 1.353 -2.371 -0.035", "Rh -1.378 2.358 -0.039", "Rh 1.357 -0.787 -2.252", "Rh -0.004 1.571 -2.254", "Rh -1.366 -0.787 -2.269", "Rh -1.941 -1.120 2.244", "Rh 2.092 1.209 2.259", "Rh 2.683 1.550 -2.224", "Rh -0.001 -3.102 -2.225", "Rh -2.688 1.552 -2.225", "Rh -0.592 -3.453 2.251", "Rh -3.287 1.216 2.250", "Rh 0.752 3.539 2.250", "Rh 3.440 -1.117 2.252", "Rh -0.594 -0.342 4.433", "Rh 2.093 -3.450 2.253", "Rh -1.941 3.538 2.252", "Rh 4.021 -2.326 -0.036", "Rh -0.004 4.646 -0.038", "Rh -4.028 -2.325 -0.041", "Rh 4.033 -0.779 -2.229", "Rh -1.343 3.883 -2.231", "Rh 2.691 -3.105 -2.230"], "at_the_reference": ["Sn 0.000 0.000 0.000", "Rh -1.362 -2.356 0.000", "Rh 1.362 -2.357 0.002", "Rh 2.723 0.001 0.001", "Rh -2.723 0.001 -0.001", "Rh 1.362 2.359 -0.001", "Rh -1.362 2.359 -0.001", "Rh 1.364 -0.785 -2.238", "Rh -1.362 0.789 2.237", "Rh -1.363 -0.786 -2.238", "Rh 0.000 -1.574 2.238", "Rh 1.366 0.790 2.238", "Rh 0.000 1.577 -2.238", "Rh 0.000 -3.100 -2.198", "Rh 2.685 -1.549 2.199", "Rh 2.686 1.551 -2.198", "Rh -2.685 -1.549 2.199", "Rh -2.685 1.551 -2.198", "Rh -0.001 3.102 2.198", "Rh -4.031 -2.326 0.000", "Rh 0.000 -4.654 -0.001", "Rh -4.031 2.329 0.000", "Rh 4.037 -0.780 -2.201", "Rh -2.694 -3.104 -2.202", "Rh 1.343 -3.885 2.202", "Rh 2.694 -3.104 -2.202", "Rh -4.036 0.782 2.201", "Rh 2.694 3.106 2.202", "Rh -2.695 3.106 2.201", "Rh -1.342 3.887 -2.202"]}, "run_times": ["r²SCAN relaxation of the perfect crystal, in the DFT code (1 atoms): 13 s on 8 vCPUs (AMD EPYC).", "r²SCAN single points of the perfect crystal, in the DFT code (10 atoms): 175 s on 8 vCPUs (AMD EPYC).", "r²SCAN relaxations and single points along a slip, in the DFT code, 2 runs (10 atoms): 179 to 1,861 s each on 16 vCPUs (AMD EPYC).", "a search of a guest's sites and forms on the learned potential PET-MAD (120 atoms): 52 s on 16 vCPUs (AMD EPYC).", "r²SCAN runs of the wide cell without a guest, in the DFT code, 2 runs (120 atoms): 200 to 1,125 s each on 16 vCPUs (AMD EPYC).", "r²SCAN relaxation and single point of a guest at one site, in the DFT code, 5 runs (120 atoms): 1,417 to 5,632 s each on 16 vCPUs (AMD EPYC, Intel Xeon).", "PBEsol search for the perfect crystal's volume, in the DFT code (1 atoms): 7 s on 8 vCPUs (AMD EPYC).", "PBEsol single points on r²SCAN's structures, in the DFT code, 3 runs (120 atoms): 1,029 to 2,821 s each on 16 vCPUs (Intel Xeon).", "RPBE search for the perfect crystal's volume, in the DFT code (1 atoms): 8 s on 8 vCPUs (AMD EPYC).", "RPBE single points on r²SCAN's structures, in the DFT code, 3 runs (120 atoms): 835 to 1,281 s each on 16 vCPUs (Intel Xeon)."]}